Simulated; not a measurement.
{"formula": "AgPd2(PO4)2", "space_group": "Fddd", "property": "plasma frequency and Fermi velocity", "method": {"name": "r²SCAN", "program": "The DFT code and BoltzTraP2 26.3.1", "known_error": "In our tests on 28 metals, its plasma frequencies missed the measured ones by 13% in the median and were mostly too high, most of all in the magnets Fe and FeSn, at 1.7 and 2.6 times the measured."}, "notes": ["BoltzTraP2 interpolated the bands from 840 irreducible k-points. The sums over the Fermi surface are at 300 K, without spin–orbit coupling. The plasma frequency is Drude's, unscreened. All electrons are taken to have one mean free path λ, which isn't calculated. Correlations that make electrons heavier are left out.", "These are the figures of the magnetic order that is given, and can change much with that order.", "The remaining notes are on the crystal's structure and ground state.", "Without a U, r²SCAN can turn an insulating oxide or halide with moments into a metal.", "r²SCAN can give a metal moments that are too large, or that the real one lacks, and can choose the wrong order."], "values": {"plasma_frequency_eV": 0.91, "rms_fermi_velocity_1e5_m_per_s": 0.94, "resistivity_times_mean_free_path_1e-16_ohm_m2": 68.6, "lowest_plasma_frequency_eV": 0.36, "highest_plasma_frequency_eV": 1.18, "resistivity_times_mean_free_path_along_best_axis_1e-16_ohm_m2": 48.1, "resistivity_times_mean_free_path_along_worst_axis_1e-16_ohm_m2": 259, "spin_polarisation_of_current_percent": -100}, "structure": {"origin_choice": 2, "cell": {"a": 6.929, "b": 11.041, "c": 16.104}, "sites": [["Ag", "8a", 0.125, 0.125, 0.125], ["Pd", "16d", 0.5, 0.5, 0.5], ["P", "16g", 0.125, 0.125, 0.3321], ["O", "32h", 0.0558, 0.3714, 0.2229], ["O", "32h", 0.1238, 0.0089, 0.3869]], "relaxed_in": "r²SCAN", "starting_structure": "a guess, made by putting other elements into another crystal's structure, and relaxing or resizing it with learned potentials"}, "ground_state": {"method": "r²SCAN", "program": "dft", "energy_above_hull_meV_per_atom": 0, "magnetic_order": "ferromagnetic"}, "notes_on_the_results": {"notes": ["The plasma frequency is 1.18 eV along b, 0.98 along a and 0.36 along c, with a root mean square of 0.91.", "The resistivity times λ is 48.1 × 10⁻¹⁶ Ω m² along a, 52.5 along b and 259 along c, with a harmonic mean of 68.6.", "The mean plasma frequency is 0.01 eV for the majority spin and 0.91 eV for the minority spin, which add in squares. In these sums the two spins have 0.00 and 0.43 states per eV and atom. With one relaxation time, the current's spin polarisation is 100%, in favour of the minority spin.", "The remaining notes are on the crystal's structure and ground state.", "The ground state's Fermi level lies about 0.3 eV below a gap of about 0.8 eV, with 2 holes between them for every 26 atoms."]}, "run_times": {"this_property": ["r²SCAN single point with band energies, 9 runs (26 atoms, 300 k-points, spin-polarised): from 44 s (bands at 48 k-points) to 98 s (bands at 320 k-points) on 16 vCPUs (AMD EPYC), summing to 12 min.", "BoltzTraP2, band interpolation and Boltzmann transport, 4 runs (26 atoms, 10 bands): from 4 s (48 irreducible k-points) to 7 s (840 irreducible k-points) on 4 vCPUs (Intel Xeon), summing to 19 s.", "Together these used 3.1 vCPU-hours."]}}